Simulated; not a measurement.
{"material": "P6₄22 TaSi₂(0001) on C2/c Y₂SiO₅(11-1)", "family": "metals on semiconductors and insulators", "design": {"substrate": "Y2SiO5", "film": "TaSi2", "fit": 1}, "method": "One abrupt interface between two stoichiometric slabs in vacuum, at 0 K, with the film strained to the substrate. Indices are on the axes of each space group's standard setting. Each crystal was relaxed beforehand in r²SCAN+rVV10 in VASP. The learned potential PET-MAD ranked its faces and endings, and with D3 chose the arrangement, and but for magnetic metals and some other magnets set the film's thinning and inner displacements and each slab's far face, which DFT holds as they are. r²SCAN+rVV10 in our DFT code (PAW, 480 eV, dipole correction) relaxed up to 6 Å on each side of the interface, and the same atoms of each slab alone, for up to three pairs of endings. The values are those of the pair with the highest work of separation less the cost of its two cuts, which is the potential's less what the bare slabs gain in DFT. Band edges are those of the unstrained bulk crystals in HSE06, plus any spin–orbit shift from r²SCAN in VASP, lined up by the atoms' potentials in each slab's middle, and followed to the interface along any field there.", "check_against_measurements": {"summary": "The barriers were compared with published measurements on 249 pairs, whatever face was measured and with a pair's two barriers related by its measured gap, and were 0.45 eV off for electrons and 0.53 for holes (root mean square), with the largest misses on wide gaps. Their differences between two substrates under one metal beat predicting none, though for electrons only narrowly without the gaps of over 5 eV, but those between two metals on one substrate didn't: they were 0.44 eV off against 0.38, though 70% of those measured at 0.2 eV or more had the right sign. The works were compared with those of 62 pairs, mostly from liquid drops on ceramics or glass and then raised by 28% (the median by which the solid metals' calculated surface energies exceed their liquids' measured surface tensions), and were 0.76 J/m² too high on average, most of all on nitrides, SiC and diamond, and their differences were worse than predicting none (1.04 against 0.54 J/m²). The dipole is unchecked. Where two metals' barriers were calculated to differ by 0.65 eV or more, the measured difference was typically a third of that, so a ranking of metals is the calculation's, and may not hold in real contacts. The 25 electron barriers that were calculated at 0.6 eV or less, with 1.5 eV or more for holes, were 0.5 eV too low on average. About a fifth of the library was added after this comparison: most of its magnets, ordered alloys and semimetals, every crystal of over 24 atoms, and those with Pr, Nd or a noble gas. Eleven electron barriers with those metals, seven of them Cr's, were then 0.77 eV off, or 0.43 without Cr on BN, which was 2.2 eV too low. Three more were stopped unfinished.", "properties": {"electron barrier": {"bar": "missed, with an error in a change of substrate of 0.63 eV, against a bar of 0.40 and 1.31 for predicting no change", "least_change_taken_as_resolved": "0.65 eV"}, "hole barrier": {"bar": "missed, with an error in a change of substrate of 0.80 eV, against a bar of 0.40 and 1.71 for predicting no change", "least_change_taken_as_resolved": "0.8 eV"}}, "failed": {"a barrier's change between two metals on one substrate": "an error of 0.44 eV, against a bar of 0.40 and 0.38 for predicting no change", "work of separation": "an error in a change of 1.04 J/m², against a bar of 0.45 and 0.54 for predicting no change"}}, "known_limit": "Against measurements of liquid metals on crystals with a gap, this method's works of separation did worse than predicting no change. They are those of ideal, clean faces, and can be many times the measured ones, above all on diamond, SiC and nitrides. Our DFT code often warns that a k-mesh, which is shifted off Γ, lacks the crystal's symmetry. For 107 bulk crystals with that warning, the HSE06 gaps were within 0.1 eV of VASP's. Its effect on the slabs is untested.", "warnings": ["Only those faces of Y₂SiO₅ that have small cells were tried, so it may have one of lower energy.", "Nothing tests how far the two crystals would react in time, or whether this interface could be grown. Other faces, endings or oxygen contents can give very different values."], "caution": "Some of these results are doubtful; see the notes after them.", "substrate": {"formula": "Y2SiO5", "space_group": "C2/c", "lattice_lengths_A": [14.412, 6.704, 10.377], "face": "(11-1)", "cells_in_the_ending": 1, "outer_planes_before_relaxing": "YO₂, YSiO₃ at 0.9 Å, Y₂O at 1.6 Å, O₂ at 2.1 Å (the cut goes through a plane of YO₃, and leaves it partly filled, with YO₂)", "on_the_relaxed_bare_face": "each element's outermost atom lies at a depth of 0.0 Å for O, 0.3 Å for Y and 1.0 Å for Si", "hse06_gap_eV": 6.56, "r2scan_rvv10_gap_without_spin_orbit_coupling_eV": 5.42, "spin_orbit_coupling_included": true, "bare_ionisation_energy_eV": 6.91, "bare_electron_affinity_eV": 0.35}, "film": {"formula": "TaSi2", "space_group": "P6_422", "lattice_lengths_A": [4.767, 4.767, 6.553], "face": "(0001)", "cells_in_the_ending": 1, "outer_planes_before_relaxing": "TaSi₂, TaSi₂ at 2.2 Å", "on_the_relaxed_bare_face": "each element's outermost atom lies at a depth of 0.0 Å for Si and 0.2 Å for Ta", "note": "The lattice lengths are the unstrained crystal's, and the bare levels the strained film's.", "bare_work_function_eV": 4.22}, "fit": "4 cells of TaSi₂(0001) on 1 of Y₂SiO₅(11-1), with [1-100] along [1-10], in 75.9 Å² and 200 atoms; the film is strained by +0.2% and −3.8% in the plane and +0.9% along its normal", "values": {"electron_barrier_eV": 1.92, "hole_barrier_eV": 4.64, "work_of_separation_J_per_m2": 1.32, "shortest_distance_across_A": 1.91, "interface_dipole_eV": 1.95}, "standard_errors": {}, "definitions": {"electron_barrier_eV": "The substrate's conduction edge less the Fermi level.", "hole_barrier_eV": "The Fermi level less the substrate's valence edge.", "work_of_separation_J_per_m2": "The energy to part the interface into two relaxed slabs, with the film still strained.", "shortest_distance_across_A": "The shortest distance between an atom of the substrate and one of the film.", "interface_dipole_eV": "How far joining raises the film's levels against the substrate's, from where a common vacuum level puts them."}, "search": ["the learned potential PET-MAD, with D3's dispersion, relaxed 32 placings, and has a work of separation of 1.60 J/m² for this one", "Y₂SiO₅ ends, before relaxing and in one cell of its face, in YO₂, YSiO₃ at 0.9 Å, Y₂O at 1.6 Å, O₂ at 2.1 Å (the cut goes through a plane of YO₃, and leaves it partly filled, with YO₂)", "TaSi₂ ends, before relaxing and in one cell of its face, in TaSi₂, TaSi₂ at 2.2 Å", "TaSi₂ is chiral, and the search may have laid it in either hand"], "other_endings": [], "bonding": "shortest distance across 1.91 Å (Ta–O, the film's atom first); contacts within 1.17 times their covalent radii and 0.7 Å of both atoms' shortest: Ta–O 5.3 per nm² at 1.91–2.65 Å, Si–Y 6.6 per nm² at 2.63–3.38 Å, Ta–Y 1.3 per nm² at 3.26 Å", "structure": {"cell_A": [[7.948, 0.0, 0.0], [-0.104, 9.545, 0.0], [0.0, 0.0, 48.0]], "symbols": "O O Y O O Y O Si O Y Y O O O Si O O Si O O O Y Y O Si O Y O O Y O O O O Y O O Y O Si O Y Y O O O Si O O Si O O O Y Y O Si O Y O O Y O O O O Y O O Y O Si O Y Y O O O Si O O Si O O O Y Y O Si O Y O O Y O O O O Y O O Y O Si O Y Y O O O Si O O Si O O O Y Y O Si O Y O O Y O O Ta Si Si Ta Si Si Ta Si Si Ta Si Si Ta Si Si Ta Si Si Ta Si Si Ta Si Si Ta Si Si Ta Si Si Ta Si Si Ta Si Si Ta Si Si Ta Si Si Ta Si Si Ta Si Si Ta Si Si Ta Si Si Ta Si Si Ta Si Si Ta Si Si Ta Si Si Ta Si Si Ta Si Si", "substrate_atoms": 128, "positions_from_the_learned_potential_A": [[3.55, 8.67, 6.64], [0.92, 3.66, 6.82], [4.08, 6.62, 6.96], [0.16, 1.09, 7.74], [2.62, 1.52, 7.42], [1.41, 8.83, 7.51], [5.45, 4.92, 7.44], [1.23, 2.33, 7.66], [2.19, 6.56, 7.85], [4.39, 0.55, 8.22], [0.46, 5.21, 8.28], [7.53, 7.51, 8.28], [4.87, 7.45, 8.79], [5.33, 2.5, 8.79], [5.3, 4.13, 8.84], [1.17, 2.96, 9.21], [2.55, 8.98, 9.34], [6.35, 7.93, 9.33], [6.09, 9.52, 9.55], [6.7, 4.43, 9.7], [4.0, 4.66, 9.68], [3.17, 6.75, 10.2], [7.22, 1.97, 10.1], [1.36, 5.56, 10.36], [2.29, 0.06, 10.83], [6.56, 7.28, 10.8], [2.39, 3.55, 10.94], [0.72, 0.31, 10.99], [3.17, 1.41, 10.99], [7.48, 5.4, 11.61], [2.82, 8.43, 11.75], [0.4, 3.33, 11.88], [6.28, 1.48, 12.11], [3.73, 5.92, 12.27], [7.01, 8.9, 12.35], [3.51, 3.38, 12.96], [5.94, 4.47, 12.96], [4.28, 1.24, 12.99], [0.18, 7.06, 13.07], [4.36, 4.74, 13.2], [5.17, 8.8, 13.56], [7.34, 2.8, 13.76], [3.34, 7.6, 13.81], [2.6, 0.2, 14.12], [7.85, 0.33, 14.28], [0.32, 4.82, 14.47], [0.21, 6.44, 14.58], [4.05, 5.29, 14.72], [5.45, 1.88, 14.84], [1.34, 0.72, 14.98], [1.23, 2.35, 15.08], [1.64, 6.84, 15.27], [6.89, 6.97, 15.43], [6.05, 9.11, 15.74], [2.15, 4.36, 15.8], [4.22, 7.9, 15.99], [5.13, 2.43, 16.35], [1.37, 0.11, 16.48], [5.22, 5.93, 16.57], [3.56, 2.69, 16.59], [5.99, 3.79, 16.59], [2.38, 7.8, 17.2], [5.77, 1.24, 17.28], [3.21, 5.69, 17.44], [1.16, 3.86, 17.7], [6.56, 8.31, 17.87], [2.0, 1.74, 17.94], [6.33, 5.76, 18.55], [0.82, 6.86, 18.55], [7.1, 3.62, 18.58], [3.01, 9.44, 18.66], [7.19, 7.12, 18.79], [0.16, 1.64, 19.16], [2.22, 5.19, 19.35], [6.28, 0.44, 19.4], [5.43, 2.58, 19.71], [2.73, 2.71, 19.87], [3.15, 7.2, 20.06], [3.04, 8.83, 20.17], [6.87, 7.67, 20.31], [0.33, 4.26, 20.43], [4.17, 3.11, 20.57], [4.06, 4.73, 20.67], [4.47, 9.22, 20.86], [1.77, 9.35, 21.02], [1.03, 1.95, 21.33], [4.98, 6.75, 21.39], [7.15, 0.74, 21.58], [0.01, 4.81, 21.94], [4.19, 2.49, 22.08], [0.1, 8.31, 22.16], [6.39, 5.07, 22.18], [0.87, 6.17, 22.19], [5.31, 0.65, 22.79], [0.65, 3.63, 22.87], [6.04, 8.07, 23.03], [3.95, 6.18, 23.34], [1.52, 1.06, 23.37], [4.82, 4.14, 23.58], [1.17, 8.17, 24.34], [3.64, 9.17, 24.09], [1.95, 5.96, 24.23], [5.91, 2.35, 24.19], [2.11, 9.52, 24.36], [3.02, 3.93, 24.96], [5.1, 7.54, 24.97], [1.19, 2.76, 24.82], [0.4, 4.82, 25.65], [5.62, 5.01, 25.68], [6.25, 0.08, 25.33], [6.07, 1.66, 25.65], [2.0, 0.76, 25.8], [3.16, 6.46, 25.96], [7.04, 5.41, 26.45], [7.01, 7.03, 26.32], [7.55, 2.08, 26.18], [4.91, 2.14, 26.68], [3.88, 4.31, 27.1], [-0.01, 8.98, 26.63], [2.42, 2.77, 28.01], [3.14, 7.4, 27.29], [6.99, 4.79, 27.98], [3.43, 0.75, 27.64], [1.88, 8.35, 27.56], [4.37, 8.42, 27.0], [0.18, 2.81, 28.16], [3.32, 6.29, 28.43], [7.41, 0.55, 28.35], [6.9, 7.28, 41.26], [0.25, 4.86, 41.35], [5.69, 0.14, 41.36], [4.89, 8.47, 39.13], [7.6, 8.46, 39.14], [6.18, 6.09, 39.14], [6.97, 0.12, 36.98], [0.28, 7.34, 36.96], [5.56, 7.22, 36.96], [6.89, 7.27, 34.74], [0.33, 4.85, 34.8], [5.63, 0.18, 34.77], [4.89, 8.48, 32.58], [7.59, 8.49, 32.54], [6.18, 6.09, 32.54], [7.04, 0.21, 30.24], [0.27, 7.33, 30.36], [5.65, 7.29, 30.37], [6.95, 2.5, 41.26], [0.31, 0.09, 41.35], [5.64, 4.91, 41.36], [4.94, 3.7, 39.13], [7.65, 3.69, 39.14], [6.24, 1.32, 39.14], [6.92, 4.89, 36.98], [0.33, 2.57, 36.96], [5.61, 2.45, 36.96], [6.94, 2.5, 34.75], [0.36, 0.04, 34.8], [5.57, 4.96, 34.77], [4.94, 3.68, 32.6], [7.59, 3.82, 32.66], [6.23, 1.31, 32.54], [6.91, 4.92, 30.32], [0.26, 2.58, 30.74], [5.57, 2.53, 30.29], [3.0, 0.12, 41.26], [4.2, 7.25, 41.35], [1.69, 2.53, 41.36], [1.0, 1.31, 39.13], [3.7, 1.3, 39.14], [2.18, 8.47, 39.14], [2.97, 2.51, 36.98], [4.33, 0.18, 36.96], [1.66, 0.06, 36.96], [3.0, 0.12, 34.74], [4.26, 7.22, 34.76], [1.63, 2.58, 34.79], [1.01, 1.29, 32.68], [3.71, 1.32, 32.54], [2.19, 8.45, 32.59], [2.88, 2.52, 30.34], [4.35, 0.11, 30.36], [1.77, 0.07, 30.47], [2.95, 4.89, 41.26], [4.25, 2.48, 41.35], [1.64, 7.3, 41.36], [0.94, 6.08, 39.13], [3.65, 6.08, 39.14], [2.24, 3.7, 39.14], [2.92, 7.28, 36.98], [4.28, 4.95, 36.96], [1.61, 4.83, 36.96], [2.95, 4.89, 34.73], [4.31, 2.44, 34.77], [1.58, 7.34, 34.78], [0.95, 6.1, 32.6], [3.66, 6.08, 32.55], [2.23, 3.69, 32.56], [2.95, 7.23, 30.38], [4.26, 4.82, 30.4], [1.62, 4.88, 30.43]], "relaxed_positions_A": [[3.55, 8.67, 6.64], [0.92, 3.66, 6.82], [4.08, 6.62, 6.96], [0.16, 1.09, 7.74], [2.62, 1.52, 7.42], [1.41, 8.83, 7.51], [5.45, 4.92, 7.44], [1.23, 2.33, 7.66], [2.19, 6.56, 7.85], [4.39, 0.55, 8.22], [0.46, 5.21, 8.28], [7.53, 7.51, 8.28], [4.87, 7.45, 8.79], [5.33, 2.5, 8.79], [5.3, 4.13, 8.84], [1.17, 2.96, 9.21], [2.55, 8.98, 9.34], [6.35, 7.93, 9.33], [6.09, 9.52, 9.55], [6.7, 4.43, 9.7], [4.0, 4.66, 9.68], [3.17, 6.75, 10.2], [7.22, 1.97, 10.1], [1.36, 5.56, 10.36], [2.29, 0.06, 10.83], [6.56, 7.28, 10.8], [2.39, 3.55, 10.94], [0.72, 0.31, 10.99], [3.17, 1.41, 10.99], [7.48, 5.4, 11.61], [2.82, 8.43, 11.75], [0.4, 3.33, 11.88], [6.28, 1.48, 12.11], [3.73, 5.92, 12.27], [7.01, 8.9, 12.35], [3.51, 3.38, 12.96], [5.94, 4.47, 12.96], [4.28, 1.24, 12.99], [0.18, 7.06, 13.07], [4.36, 4.74, 13.2], [5.17, 8.8, 13.56], [7.34, 2.8, 13.76], [3.34, 7.6, 13.81], [2.6, 0.2, 14.12], [7.85, 0.33, 14.28], [0.32, 4.82, 14.47], [0.21, 6.44, 14.58], [4.05, 5.29, 14.72], [5.45, 1.88, 14.84], [1.34, 0.72, 14.98], [1.23, 2.35, 15.08], [1.64, 6.84, 15.27], [6.89, 6.97, 15.43], [6.05, 9.11, 15.74], [2.15, 4.36, 15.8], [4.22, 7.9, 15.99], [5.13, 2.43, 16.35], [1.37, 0.11, 16.48], [5.22, 5.93, 16.57], [3.56, 2.69, 16.59], [5.99, 3.79, 16.59], [2.38, 7.8, 17.2], [5.77, 1.24, 17.28], [3.21, 5.69, 17.44], [1.16, 3.86, 17.7], [6.56, 8.31, 17.87], [2.0, 1.74, 17.94], [6.33, 5.76, 18.55], [0.82, 6.86, 18.55], [7.1, 3.62, 18.58], [3.01, 9.44, 18.66], [7.19, 7.12, 18.79], [0.16, 1.64, 19.16], [2.22, 5.19, 19.35], [6.28, 0.44, 19.4], [5.43, 2.58, 19.71], [2.73, 2.71, 19.87], [3.15, 7.2, 20.06], [3.04, 8.83, 20.17], [6.87, 7.67, 20.31], [0.33, 4.26, 20.43], [4.17, 3.11, 20.57], [4.06, 4.73, 20.67], [4.47, 9.22, 20.86], [1.77, 9.35, 21.02], [1.03, 1.95, 21.33], [4.98, 6.75, 21.39], [7.15, 0.74, 21.58], [0.01, 4.81, 21.94], [4.19, 2.49, 22.08], [0.1, 8.31, 22.16], [6.39, 5.07, 22.18], [0.87, 6.17, 22.19], [5.31, 0.65, 22.79], [0.65, 3.63, 22.87], [6.04, 8.07, 23.03], [3.93, 6.21, 23.3], [1.51, 1.08, 23.36], [4.8, 4.16, 23.58], [1.16, 8.18, 24.31], [3.63, 9.17, 24.03], [1.94, 5.97, 24.24], [5.92, 2.37, 24.18], [2.11, 9.53, 24.34], [3.0, 3.97, 24.92], [5.08, 7.55, 24.97], [1.19, 2.77, 24.85], [0.38, 4.83, 25.63], [5.59, 5.08, 25.56], [6.24, 0.1, 25.31], [6.07, 1.69, 25.64], [1.99, 0.75, 25.78], [3.13, 6.47, 25.98], [7.0, 5.43, 26.38], [7.01, 7.06, 26.27], [7.54, 2.09, 26.21], [4.88, 2.16, 26.65], [3.9, 4.32, 27.08], [-0.01, 9.01, 26.6], [2.37, 2.83, 27.85], [3.13, 7.43, 27.29], [6.81, 4.79, 27.88], [3.39, 0.79, 27.67], [1.84, 8.35, 27.58], [4.33, 8.47, 26.95], [0.17, 2.93, 28.19], [3.38, 6.32, 28.44], [7.46, 0.58, 28.37], [6.9, 7.23, 41.36], [0.26, 4.82, 41.45], [5.7, 0.09, 41.46], [4.89, 8.42, 39.23], [7.6, 8.42, 39.24], [6.19, 6.04, 39.24], [6.97, 0.07, 37.08], [0.28, 7.29, 37.06], [5.56, 7.17, 37.06], [6.9, 7.23, 34.83], [0.33, 4.8, 34.88], [5.63, 0.14, 34.85], [4.91, 8.44, 32.68], [7.59, 8.45, 32.61], [6.18, 6.06, 32.58], [7.11, 0.2, 30.22], [0.31, 7.25, 30.39], [5.72, 7.39, 30.41], [6.95, 2.46, 41.36], [0.31, 0.05, 41.45], [5.64, 4.87, 41.46], [4.95, 3.65, 39.23], [7.65, 3.65, 39.24], [6.24, 1.27, 39.24], [6.92, 4.85, 37.08], [0.34, 2.52, 37.06], [5.61, 2.4, 37.06], [6.95, 2.46, 34.85], [0.37, -0.01, 34.87], [5.58, 4.91, 34.85], [4.93, 3.63, 32.67], [7.58, 3.77, 32.71], [6.26, 1.27, 32.59], [6.85, 4.91, 30.38], [0.24, 2.58, 30.79], [5.52, 2.54, 30.28], [3.0, 0.07, 41.36], [4.21, 7.21, 41.45], [1.7, 2.48, 41.46], [1.0, 1.26, 39.23], [3.71, 1.26, 39.24], [2.19, 8.43, 39.24], [2.97, 2.46, 37.08], [4.34, 0.13, 37.06], [1.67, 0.01, 37.06], [3.0, 0.08, 34.84], [4.27, 7.17, 34.85], [1.63, 2.53, 34.86], [1.02, 1.23, 32.74], [3.71, 1.26, 32.58], [2.22, 8.39, 32.64], [2.85, 2.45, 30.43], [4.44, -0.06, 30.32], [1.85, 0.01, 30.52], [2.95, 4.84, 41.36], [4.26, 2.43, 41.45], [1.64, 7.25, 41.46], [0.95, 6.04, 39.23], [3.65, 6.03, 39.24], [2.24, 3.66, 39.24], [2.92, 7.23, 37.08], [4.28, 4.91, 37.06], [1.61, 4.79, 37.06], [2.95, 4.84, 34.83], [4.32, 2.39, 34.84], [1.58, 7.3, 34.85], [0.95, 6.05, 32.67], [3.66, 6.04, 32.59], [2.21, 3.65, 32.6], [2.97, 7.13, 30.4], [4.19, 4.69, 30.43], [1.57, 4.84, 30.39]], "largest_force_eV_per_A": 0.077}, "notes_on_the_results": {"warnings": ["Y₂SiO₅'s bare levels, and so the dipole, are those of its partly filled plane, and may be far from a real surface's. So may the line-up, where the crystals hardly bond.", "The joined cell has rearranged, moving an atom of O in Y₂SiO₅ by 1.6 Å, and another search could end elsewhere."]}, "run_times": ["structure search with the learned potential PET-MAD and D3 (200 atoms): 722 s on 16 vCPUs (AMD EPYC).", "r²SCAN+rVV10 potentials and edges of a bulk crystal in our DFT code (32 atoms): 22 s on 16 vCPUs (Intel Xeon).", "HSE06 band edges of a bulk crystal in our DFT code (32 atoms): 7 s on 60 vCPUs (AMD EPYC).", "r²SCAN+rVV10 relaxation of a slab in our DFT code, 3 runs (72 to 200 atoms): 54 to 596 s each on 16 vCPUs (AMD EPYC, Intel Xeon).", "r²SCAN+rVV10 single point of a slab in our DFT code, 3 runs (72 to 200 atoms): 74 to 328 s each on 16 vCPUs (AMD EPYC, Intel Xeon)."]}